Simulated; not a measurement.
{"reaction": "ZrCl4 + HN(CH3)2 → Zr(N(CH3)2)Cl3 + HCl", "what": "Protolysis in the gas: the N(CH3)2 of HN(CH3)2 takes the place of Cl on Zr, and that leaves with its H.", "about": "One reaction of two uncharged molecules in the gas. The first is a precursor for atomic layer or chemical vapour deposition, a fragment of one or the product of its earlier exchanges, and the other a co-reactant, etchant, by-product or radical that it may meet. Such reactions run where doses overlap, and are only analogues of those on a surface. The reaction was listed by rule, so the same pair may react faster in another way, and its molecules may never have been made. Each is taken as a monomer, though some, such as BH3 and many of Al's, dimerise. Formulas show which atoms are joined, and no multiple bonds.", "method": {"program": "PySCF 2.15.1, in Gaussian basis sets with density fitting. Elements beyond Kr have scalar-relativistic core potentials, and lighter ones no relativity.", "search": "The learned potential OrbMol-v2 searched each molecule's shapes, conformers and spins. It sought the path from random guesses with the bonds half made, and by drawing the free molecules together, and followed each saddle down on both sides. Isomers of one complex are taken to interconvert freely.", "structures": "The lowest few forms of each molecule and the lowest path's saddles were relaxed in ωB97X-D3(BJ), in def2-TZVP with def2-SVP on C and H. So were that path's intermediates, and the reactants' complex and the deepest one where the potential binds them by over 34 kJ/mol, in one whole spin. That functional also gave the harmonic vibrations (by finite differences), the dipoles, the Mayer bond orders and the Hirshfeld charges, whose free atoms are spherical, spin-restricted Hartree–Fock ones.", "energies": "Single points on those structures in def2-TZVPD, with no counterpoise correction. ωB97M-V is the main method, and each molecule has the spin that is lowest in it. Open shells are unrestricted, and so is a singlet saddle, pair's complex or molecule with a partly filled d shell, where ωB97X-D3(BJ) finds that lower. Those states were tested for stability only in that functional, from which the others start. The d⁰ molecules of Cr, Ru and Os were tested too, unless a doubt says otherwise, but are taken as open shells only where all four functionals prefer that by 8 kJ/mol or more, since exact exchange favours it. Other singlet molecules are restricted and untested. r²SCAN has no exact exchange, and usually puts barriers too low. Spin–orbit coupling is left out, but for the levels of free O, OH and halogen atoms, which are from separate first-order PBE0 runs in our DFT code.", "CCSD(T)": "On restricted Hartree–Fock orbitals with a frozen core, in def2-TZVPP, plus MP2's change on going to def2-QZVPP. It isn't extrapolated to a complete basis. Transition metals' outer s and p shells, and the d shells of Ga to Br and In to I, are correlated in these valence bases with no counterpoise correction, which overbinds their saddles and complexes (by up to 26 kJ/mol, or 39%, in a few tests in MP2).", "thermal_terms": "Ideal gases at 1 bar, of rigid rotors with unscaled harmonic vibrations, each in one conformer. The entropy of modes under about 100 cm⁻¹ is damped by Grimme's formula. All the methods share these terms.", "rates": "Transition-state theory from the free reactants over each saddle, with Eckart's tunnelling. That is in series with their meeting, as hard spheres 5 Å across, and with the products' parting, by detailed balance with such a meeting (or for a single product, with its falling apart at kT/h). They're forward rates, in the limit of high pressure, with any complex in a steady state. An error of 10 kJ/mol changes one eightfold at 300 °C. The shared entropies' error can be tenfold too, and isn't in the spread."}, "known_errors": ["Against measurements on small molecules, ωB97M-V missed three of our five marks. Its reaction enthalpies are off by 7 kJ/mol on average (8%) in 27 cases with no transition metal, which passed, and by 20 (24%) in 14 with one, which missed. Its 16 rates of abstraction are off threefold on average, which passed. Its 12 other rates are off twentyfold, and their changes between like cases by 106%, which missed. The worst are its only two of transition metals: Ti(NMe2)4 with NH3 is ten million times too slow, for no known reason, and Fe(CO)4 with H2, which changes spin, 20,000 times too fast. Its 20 activation energies are off by 7 kJ/mol (42%), which missed. In that order CCSD(T), which lacks that Ti case, is off by 6%, 16%, elevenfold, eightfold and 21%. Four more cases have no calculated rate. Nearly all the rates are of silanes and germanes, and none is of Mo, W, Ru, Rh or Ir, nor of an exchange between centres, a silylation, an addition to an oxo or a transfer of O.", "In 47 random cases with a rate, most of them small, a separate search from other random starts gave one over ten times higher in 1 (2%), by 300,000 times, and over ten times lower in 2.", "DFT refines only the potential's lowest saddle for a stage, unless that fails. "], "molecules": {"ZrCl4": {"spin": "singlet", "reacting_bonds": ["Zr–Cl 2.31 Å, order 1.12"], "charges_e": ["Zr +0.63"], "dipole_D": 0.01, "symmetry_number": 12}, "HN(CH3)2": {"spin": "singlet", "reacting_bonds": ["H–N 1.01 Å, order 0.98"], "dipole_D": 1.07, "symmetry_number": 1}, "Zr(N(CH3)2)Cl3": {"spin": "singlet", "reacting_bonds": ["Zr–N 1.97 Å, order 1.11"], "charges_e": ["Zr +0.63"], "dipole_D": 3.83, "symmetry_number": 1}, "HCl": {"spin": "singlet", "reacting_bonds": ["H–Cl 1.28 Å, order 0.99"], "dipole_D": 1.26, "symmetry_number": 1}}, "reaction_enthalpy_at_298_K_kJ_mol": {"ωB97M-V": 56.8, "PW6B95-D3(BJ)": 59.2, "PBE0-D3(BJ)": 58.0, "r²SCAN-D4": 59.8, "CCSD(T)": 51.0, "range": "8.8 kJ/mol, 15% of their mean size", "signs": "agree"}, "of_which_zero_point_kJ_mol": -13.6, "reaction_entropy_at_298_K_J_mol_K": -4.2, "ωB97M-V_reaction_free_energy_at_1_bar_kJ_mol": {"100 °C": 58.8, "200 °C": 59.6, "300 °C": 60.3, "400 °C": 61.0}, "paths": [{"whole_spin": "singlet", "tries": 192, "path": "The lowest found. A lower one may exist.", "stages": [{"saddle_between": "the reactants' complex and the products' complex, by descents in DFT", "imaginary_mode_cm-1": "48i", "enthalpy_over_the_free_reactants_at_298_K_kJ_mol": {"ωB97M-V": 53.6, "PW6B95-D3(BJ)": 55.7, "PBE0-D3(BJ)": 49.9, "r²SCAN-D4": 50.4, "CCSD(T)": 49.3, "range": "6.4 kJ/mol, 12% of their mean size", "signs": "agree"}, "of_which_zero_point_kJ_mol": -9.7, "entropy_at_298_K_J_mol_K": -145.0, "parting": ["Zr–Cl 3.06 Å, order 0.26", "H–N 1.93 Å, order 0.05"], "forming": ["Zr–N 2.01 Å, order 0.97", "H–Cl 1.31 Å, order 0.86"], "charge_on_the_first_reactants_atoms_e": -0.09, "structure_Å": "Zr 0.00 0.00 0.00; Cl -2.67 -1.20 0.88; Cl -1.30 1.96 -0.02; Cl 0.70 -0.98 2.01; Cl 2.00 0.72 -0.97; C -0.81 -0.74 -2.73; H 0.05 -0.94 -3.39; H -0.94 0.35 -2.66; H -1.73 -1.15 -3.20; N -0.60 -1.31 -1.40; H -2.20 -1.38 -0.33; C -0.33 -2.75 -1.40; H -0.16 -3.10 -0.38; H -1.19 -3.31 -1.82; H 0.56 -2.99 -2.00"}], "lowest_complexes_found": [{"what": "the reactants' complex", "enthalpy_over_the_free_reactants_at_298_K_kJ_mol": {"ωB97M-V": -108.7, "PW6B95-D3(BJ)": -101.4, "PBE0-D3(BJ)": -103.2, "r²SCAN-D4": -100.7, "range": "8.0 kJ/mol, 8% of their mean size", "signs": "agree"}, "entropy_at_298_K_J_mol_K": -161.8, "parting": ["Zr–Cl 2.35 Å, order 1.03", "H–N 1.02 Å, order 0.94"], "forming": ["Zr–N 2.43 Å, order 0.36", "H–Cl 3.06 Å, order 0.00"], "charge_on_the_first_reactants_atoms_e": -0.23}]}], "rates": {"°C": [100, 200, 300, 400], "log10_rate_constant_cm3_per_molecule_and_s": {"ωB97M-V": [-21.6, -19.9, -18.8, -18.0], "PW6B95-D3(BJ)": [-21.9, -20.1, -19.0, -18.1], "PBE0-D3(BJ)": [-21.1, -19.5, -18.4, -17.7], "r²SCAN-D4": [-21.2, -19.6, -18.5, -17.7], "CCSD(T)": [-21.0, -19.4, -18.4, -17.6], "range": [0.9, 0.7, 0.6, 0.5]}, "ωB97M-V_log10_chance_per_collision": [-12.2, -10.5, -9.4, -8.7], "ωB97M-V_limited_at_300_°C_by": "a saddle", "ωB97M-V_tunnelling_factor_at_the_highest_saddle": [0.93, 0.94, 0.95, 0.96]}, "run_times": ["search over shapes, conformers and spins, with the learned potential OrbMol-v2, 4 runs (2 to 13 atoms): 10 to 26 s each on 4 vCPUs (AMD EPYC, Intel Xeon).", "ωB97X-D3(BJ) relaxations and vibrations, and single points in four functionals, in PySCF, 2 runs (5 to 13 atoms): 164 to 638 s each on 8 vCPUs (AMD EPYC, Intel Xeon).", "ωB97X-D3(BJ) relaxations and vibrations, and single points in four functionals, in PySCF, 2 runs (2 to 10 atoms): 8 to 95 s each on 4 vCPUs (AMD EPYC).", "search for a reaction's path, with the learned potential OrbMol-v2, 2 runs (15 atoms): 636 to 825 s each on 16 vCPUs (AMD EPYC).", "ωB97X-D3(BJ) saddle search and vibrations, and single points in four functionals, in PySCF (15 atoms): 7,470 s on 8 vCPUs (AMD EPYC).", "ωB97X-D3(BJ) relaxation of a complex, its vibrations, and single points in four functionals, in PySCF (15 atoms): 1,217 s on 8 vCPUs (AMD EPYC).", "CCSD(T) in a triple-zeta basis, and MP2 in that and a quadruple-zeta one, in PySCF (15 atoms): 4,109 s on 32 vCPUs (AMD EPYC).", "CCSD(T) in a triple-zeta basis, and MP2 in that and a quadruple-zeta one, in PySCF (5 atoms): 273 s on 8 vCPUs (AMD EPYC).", "CCSD(T) in a triple-zeta basis, and MP2 in that and a quadruple-zeta one, in PySCF, 2 runs (2 to 10 atoms): 4 to 91 s each on 4 vCPUs (AMD EPYC).", "CCSD(T) in a triple-zeta basis, and MP2 in that and a quadruple-zeta one, in PySCF (13 atoms): 2,275 s on 16 vCPUs (AMD EPYC)."]}